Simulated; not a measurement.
{"reaction": "In(CH3)3 + HI → In(CH3)2I + CH4", "what": "Protolysis in the gas: the I of HI takes the place of CH3 on In, and that leaves with its H.", "about": "One reaction of two uncharged molecules in the gas. The first is a precursor for atomic layer or chemical vapour deposition, a fragment of one or the product of its earlier exchanges, and the other a co-reactant, etchant, by-product or radical that it may meet. Such reactions run where doses overlap, and are only analogues of those on a surface. The reaction was listed by rule, so the same pair may react faster in another way, and its molecules may never have been made. Each is taken as a monomer, though some, such as BH3 and many of Al's, dimerise. Formulas show which atoms are joined, and no multiple bonds.", "method": {"program": "PySCF 2.15.1, in Gaussian basis sets with density fitting. Elements beyond Kr have scalar-relativistic core potentials, and lighter ones no relativity.", "search": "The learned potential OrbMol-v2 searched each molecule's shapes, conformers and spins. It sought the path from random guesses with the bonds half made, and by drawing the free molecules together, and followed each saddle down on both sides. Isomers of one complex are taken to interconvert freely.", "structures": "The lowest few forms of each molecule and the lowest path's saddles were relaxed in ωB97X-D3(BJ), in def2-TZVP with def2-SVP on C and H. So were that path's intermediates, and the reactants' complex and the deepest one where the potential binds them by over 34 kJ/mol, in one whole spin. That functional also gave the harmonic vibrations (by finite differences), the dipoles, the Mayer bond orders and the Hirshfeld charges, whose free atoms are spherical, spin-restricted Hartree–Fock ones.", "energies": "Single points on those structures in def2-TZVPD, with no counterpoise correction. ωB97M-V is the main method, and each molecule has the spin that is lowest in it. Open shells are unrestricted, and so is a singlet saddle, pair's complex or molecule with a partly filled d shell, where ωB97X-D3(BJ) finds that lower. Those states were tested for stability only in that functional, from which the others start. The d⁰ molecules of Cr, Ru and Os were tested too, unless a doubt says otherwise, but are taken as open shells only where all four functionals prefer that by 8 kJ/mol or more, since exact exchange favours it. Other singlet molecules are restricted and untested. r²SCAN has no exact exchange, and usually puts barriers too low. Spin–orbit coupling is left out, but for the levels of free O, OH and halogen atoms, which are from separate first-order PBE0 runs in our DFT code.", "CCSD(T)": "On restricted Hartree–Fock orbitals with a frozen core, in def2-TZVPP, plus MP2's change on going to def2-QZVPP. It isn't extrapolated to a complete basis. Transition metals' outer s and p shells, and the d shells of Ga to Br and In to I, are correlated in these valence bases with no counterpoise correction, which overbinds their saddles and complexes (by up to 26 kJ/mol, or 39%, in a few tests in MP2).", "thermal_terms": "Ideal gases at 1 bar, of rigid rotors with unscaled harmonic vibrations, each in one conformer. The entropy of modes under about 100 cm⁻¹ is damped by Grimme's formula. All the methods share these terms.", "rates": "Transition-state theory from the free reactants over each saddle, with Eckart's tunnelling. That is in series with their meeting, as hard spheres 5 Å across, and with the products' parting, by detailed balance with such a meeting (or for a single product, with its falling apart at kT/h). They're forward rates, in the limit of high pressure, with any complex in a steady state. An error of 10 kJ/mol changes one eightfold at 300 °C. The shared entropies' error can be tenfold too, and isn't in the spread."}, "known_errors": ["Against measurements on small molecules, ωB97M-V missed three of our five marks. Its reaction enthalpies are off by 7 kJ/mol on average (8%) in 27 cases with no transition metal, which passed, and by 20 (24%) in 14 with one, which missed. Its 16 rates of abstraction are off threefold on average, which passed. Its 12 other rates are off twentyfold, and their changes between like cases by 106%, which missed. The worst are its only two of transition metals: Ti(NMe2)4 with NH3 is ten million times too slow, for no known reason, and Fe(CO)4 with H2, which changes spin, 20,000 times too fast. Its 20 activation energies are off by 7 kJ/mol (42%), which missed. In that order CCSD(T), which lacks that Ti case, is off by 6%, 16%, elevenfold, eightfold and 21%. Four more cases have no calculated rate. Nearly all the rates are of silanes and germanes, and none is of Mo, W, Ru, Rh or Ir, nor of an exchange between centres, a silylation, an addition to an oxo or a transfer of O.", "In 47 random cases with a rate, most of them small, a separate search from other random starts gave one over ten times higher in 1 (2%), by 300,000 times, and over ten times lower in 2.", "DFT refines only the potential's lowest saddle for a stage, unless that fails. "], "molecules": {"In(CH3)3": {"spin": "singlet", "reacting_bonds": ["In–C 2.15 Å, order 1.03"], "charges_e": ["In +0.60"], "dipole_D": 0.01, "symmetry_number": 6}, "HI": {"spin": "singlet", "reacting_bonds": ["H–I 1.61 Å, order 0.99"], "dipole_D": 0.51, "symmetry_number": 1}, "In(CH3)2I": {"spin": "singlet", "reacting_bonds": ["In–I 2.66 Å, order 0.98"], "charges_e": ["In +0.56"], "dipole_D": 3.48, "symmetry_number": 2}, "CH4": {"spin": "singlet", "reacting_bonds": ["H–C 1.10 Å, order 1.00"], "dipole_D": 0.0, "symmetry_number": 12}}, "reaction_enthalpy_at_298_K_kJ_mol": {"ωB97M-V": -182.5, "PW6B95-D3(BJ)": -191.2, "PBE0-D3(BJ)": -188.7, "r²SCAN-D4": -191.2, "CCSD(T)": -184.8, "range": "8.7 kJ/mol, 5% of their mean size", "signs": "agree"}, "of_which_zero_point_kJ_mol": 14.6, "reaction_entropy_at_298_K_J_mol_K": -19.1, "ωB97M-V_reaction_free_energy_at_1_bar_kJ_mol": {"100 °C": -175.6, "200 °C": -173.6, "300 °C": -171.5, "400 °C": -169.1}, "paths": [{"whole_spin": "singlet", "tries": 128, "path": "The lowest found. A lower one may exist.", "stages": [{"saddle_between": "the reactants' complex and the products' complex, by descents on the potential, whose saddle is like this one", "imaginary_mode_cm-1": "634i", "enthalpy_over_the_free_reactants_at_298_K_kJ_mol": {"ωB97M-V": 13.6, "PW6B95-D3(BJ)": 5.7, "PBE0-D3(BJ)": -4.0, "r²SCAN-D4": -10.4, "CCSD(T)": 4.0, "range": "24.0 kJ/mol, of values near zero", "signs": "differ"}, "of_which_zero_point_kJ_mol": 2.3, "entropy_at_298_K_J_mol_K": -150.2, "parting": ["In–C 2.27 Å, order 0.76", "H–I 1.75 Å, order 0.68"], "forming": ["In–I 3.06 Å, order 0.33", "H–C 1.72 Å, order 0.19"], "charge_on_the_first_reactants_atoms_e": 0.01, "structure_Å": "In 0.00 0.00 0.00; C -1.51 -1.38 0.61; H -2.21 -1.59 -0.21; H -1.05 -2.34 0.92; H -2.06 -0.97 1.46; C 1.06 0.90 1.79; H 1.75 0.05 1.92; H 0.51 1.00 2.74; H 1.70 1.79 1.64; C 1.10 0.33 -1.80; H 1.96 -0.36 -1.86; H 0.47 0.18 -2.69; H 1.49 1.36 -1.81; I -1.51 2.65 0.26; H -0.20 1.84 1.10"}]}], "rates": {"°C": [100, 200, 300, 400], "log10_rate_constant_cm3_per_molecule_and_s": {"ωB97M-V": [-16.1, -15.6, -15.2, -14.9], "PW6B95-D3(BJ)": [-15.0, -14.7, -14.5, -14.3], "PBE0-D3(BJ)": [-13.7, -13.7, -13.6, -13.6], "r²SCAN-D4": [-12.8, -13.0, -13.0, -13.1], "CCSD(T)": [-14.8, -14.5, -14.3, -14.2], "range": [3.3, 2.6, 2.2, 1.8]}, "ωB97M-V_log10_chance_per_collision": [-6.5, -6.0, -5.7, -5.4], "ωB97M-V_limited_at_300_°C_by": "a saddle", "ωB97M-V_tunnelling_factor_at_the_highest_saddle": [1.3, 1.2, 1.1, 1.1]}, "run_times": ["search over shapes, conformers and spins, with the learned potential OrbMol-v2, 4 runs (2 to 13 atoms): 7 to 22 s each on 4 vCPUs (AMD EPYC, Intel Xeon).", "ωB97X-D3(BJ) relaxations and vibrations, and single points in four functionals, in PySCF, 3 runs (2 to 13 atoms): 11 to 356 s each on 4 vCPUs (AMD EPYC).", "ωB97X-D3(BJ) relaxations and vibrations, and single points in four functionals, in PySCF (10 atoms): 208 s on 8 vCPUs (AMD EPYC).", "search for a reaction's path, with the learned potential OrbMol-v2, 2 runs (15 atoms): 184 to 239 s each on 16 vCPUs (Intel Xeon).", "ωB97X-D3(BJ) saddle search and vibrations, and single points in four functionals, in PySCF (15 atoms): 751 s on 8 vCPUs (AMD EPYC).", "CCSD(T) in a triple-zeta basis, and MP2 in that and a quadruple-zeta one, in PySCF, 2 runs (10 to 15 atoms): 431 to 1,937 s each on 16 vCPUs (AMD EPYC, Intel Xeon).", "CCSD(T) in a triple-zeta basis, and MP2 in that and a quadruple-zeta one, in PySCF (13 atoms): 517 s on 8 vCPUs (AMD EPYC).", "CCSD(T) in a triple-zeta basis, and MP2 in that and a quadruple-zeta one, in PySCF, 2 runs (2 to 5 atoms): 5 to 7 s each on 4 vCPUs (AMD EPYC)."]}